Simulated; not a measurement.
{"title": "Diffusion of Ti through ZrN, as an interstitial", "series": ["Guests in ZrN, between the sites", "Ti in conducting nitrides, between the sites"], "method": "Plane-wave PAW DFT in our DFT code, in a neutral periodic cell of the ideal crystal, of fixed size, at 0 K, with no zero-point energy or spin–orbit coupling. The learned potential PET-OMat-S 1.0 proposed starting structures, and gives none of the values. r²SCAN relaxed them with quicker settings: a 2×2×2 k-mesh, a smearing of 0.2 eV, coarser grids, larger cores for a host's late metals, and plane waves that fade out around 390 eV. r²SCAN's energies are single points at those structures, on a 6×6×6 mesh (interpolated from a coarser one) with that cutoff at 510 eV and a search for lower electronic and magnetic states, and are extrapolated from a smearing of 0.1 eV to none. PBEsol, RPBE and optB86b-vdW gave single points on the coarse mesh, with spin only where r²SCAN has moments and with those structures stretched to each one's own lattice, and take r²SCAN's correction for the mesh. HSE06 did likewise at r²SCAN's lattice, for r²SCAN's lowest form and highest saddle alone, though a hybrid on so coarse a mesh is unreliable in a conductor.", "search": "The potential found 4 forms and tried 33 paths between them. r²SCAN then made 8 relaxations, screened the saddles that could matter by single points, and made 3 climbing-image elastic bands, from bent starts. No saddle's vibrations were calculated. The search lets the guest push out a host atom that stays near, but adds no other defect to the ideal crystal. This is diffusion through the perfect lattice, while in a real film grain boundaries are often much faster.", "definitions": "The migration barrier is the highest saddle of the lowest path found on which the guest can travel without end, over the defect's lowest form. The highest saddle over the guest's own element is the solution energy plus the barrier. The guest comes from hexagonal close-packed Ti. A relaxation volume is by how much the defect would swell a free crystal, and directions are on the conventional cell's three axes.", "known_errors": "Interstitials' barriers in compounds haven't been checked against measurements. In tests, a final mesh 1.6 times as dense moved 9 barriers by 0.01 eV on average (0.4% of their size, and 0.03 eV at most), and 21 vacancies' formation energies by 0.03 eV on average (1.4% of their size, and 0.13 eV at most). Cells of twice the size moved 14 barriers by 0.09 eV on average (3.0% of their size, and 0.39 eV at most), and 12 vacancies' formation energies by 0.07 eV on average (2.3% of their size, and 0.29 eV at most). VASP in our DFT code's place moved 7 barriers by 0.01 eV on average (0.3% of their size, and 0.02 eV at most), and 4 vacancies' formation energies by 0.01 eV on average (0.3% of their size, and 0.02 eV at most). The search can miss a lower path or form. Of 53 routes that a test searched again, twice as hard and with other potentials, 4 ended with a saddle or a resting form over 0.1 eV lower, and 2 with one that much higher, by up to 23% of the barrier. ", "host": {"name": "ZrN", "structure": "rock salt", "space_group": "Fm-3m (225)", "r²SCAN lattice constants, Å": [4.586, 4.586, 4.586], "r²SCAN bulk modulus, GPa": 262, "supercell": "128 sites, at least 12.97 Å from their images", "formation energy, eV per atom": {"r²SCAN": -1.94, "PBEsol": -1.94, "RPBE": -1.54, "optB86b-vdW": -1.95}, "r²SCAN mean Bader charges, e": {"Zr": 1.98, "N": -1.98}, "r²SCAN chemical potentials, in eV from the pure elements'": {"Zr-rich (where N vacancies cost nothing)": {"Zr": -0.4, "N": -3.48}, "N-rich (where Zr vacancies cost nothing)": {"Zr": -2.62, "N": -1.26}}}, "values": {"migration barrier, eV": {"r²SCAN": 0.69, "PBEsol": 0.67, "RPBE": 0.6, "optB86b-vdW": 0.65, "HSE06": 0.63}, "solution energy, eV": {"r²SCAN": 8.25, "PBEsol": 8.1, "RPBE": 8.0, "optB86b-vdW": 8.03}, "highest saddle over the guest's own element, eV": {"r²SCAN": 8.95, "PBEsol": 8.77, "RPBE": 8.6, "optB86b-vdW": 8.68}, "directions": "That barrier is for travel in all three dimensions.", "agreement": "r²SCAN, PBEsol, RPBE and optB86b-vdW put the migration barrier from 0.60 to 0.69 eV, a spread of 13% of r²SCAN's value."}, "rates": {"about": "Each is log₁₀ of a rate in s⁻¹, as ν exp(−E/kT) with that functional's energy. ν is 3.8 THz, the frequency in a sine-shaped well of the limiting hop's r²SCAN height, length and mass. That leaves out the entropy and the number of equivalent hops, which can add two or more decades, and an error of 0.1 eV is 0.75 decades at 400 °C.", "one interstitial's passages over the highest saddle": {"100 °C": {"r²SCAN": 3.2, "PBEsol": 3.6, "RPBE": 4.4, "optB86b-vdW": 3.9}, "400 °C": {"r²SCAN": 7.4, "PBEsol": 7.6, "RPBE": 8.1, "optB86b-vdW": 7.7}, "800 °C": {"r²SCAN": 9.3, "PBEsol": 9.5, "RPBE": 9.7, "optB86b-vdW": 9.5}}}, "the lowest form, in r²SCAN": {"form": "The guest lies off the sites, 1.96 Å from the nearest.", "guest's nearest atoms' distances, Å": {"N": [1.98, 1.98, 1.98, 2.0], "Zr": [2.4, 2.41, 2.41, 2.41]}, "guest's Bader charge, e": 1.34, "guest's Bader volume, Å³": 7.5, "guest's moment, μB": 0.0, "relaxation volume, Å³": 20.1, "atoms around the guest (x y z from it, Å)": "N 1.13 1.13 -1.17; N -1.17 1.13 1.13; N 1.13 -1.17 1.13; N -1.15 -1.15 -1.15; Zr 1.39 1.38 1.39; Zr -1.41 1.37 -1.41; Zr 1.37 -1.41 -1.41; Zr -1.40 -1.41 1.37"}, "the highest saddle, in r²SCAN": {"on a hop in which": "the guest moves 1.39 Å and an atom of Zr moves 1.02 Å", "guest's nearest atoms' distances, Å": {"N": [1.93, 1.93, 2.31], "Zr": [2.1, 2.42]}, "guest's Bader charge, e": 1.04, "guest's Bader volume, Å³": 9.1, "guest's moment, μB": 0.0, "relaxation volume, Å³": 21.1, "atoms around the guest (x y z from it, Å)": "N 1.77 0.08 -0.77; N -0.77 0.08 1.77; Zr -1.48 0.14 -1.48; N -0.78 -2.03 -0.78; Zr 1.71 0.10 1.71; N -0.81 2.26 -0.81; Zr 1.55 -2.23 -0.79; Zr -0.80 -2.23 1.55; Zr 1.52 2.38 -0.79; Zr -0.79 2.38 1.52; N 1.54 -2.22 1.55; N 1.55 2.39 1.55; Zr 1.49 0.09 -3.07; Zr -3.08 0.09 1.49; N -3.40 0.09 -0.75; N -0.75 0.09 -3.40"}, "path": {"about": "Energies here are r²SCAN's with the quicker settings, over form A, which is the lowest with the final ones. These hops can be repeated without end, and each round advances the guest by 2.29 Å along [1 0 0] on average.", "forms": {"A": {"energy, eV": 0.0, "form": "The guest lies off the sites, 1.96 Å from the nearest."}, "B": {"energy, eV": 0.04, "form": "The guest lies off the sites, 1.2 Å from the nearest. Empty or shared site: Zr (1.2 Å from the guest). An atom of Zr lies off the sites, 2.08 Å from the guest."}}, "hops": [{"from": "A", "to": "B", "in which": "the guest moves 0.79 Å", "top, eV": 0.18}, {"from": "B", "to": "B", "in which": "the guest moves 1.39 Å and an atom of Zr moves 1.02 Å", "top, eV": 0.61}, {"from": "B", "to": "A", "in which": "the guest moves 0.79 Å", "top, eV": 0.18}]}, "run_times": ["r²SCAN relaxation of the perfect supercell, in our DFT code (128 atoms): 57 s on 16 vCPUs (AMD EPYC).", "r²SCAN single points at the full cutoff, on the fine mesh with a search for lower electronic states, and on the coarse mesh, in our DFT code, 4 runs (128 to 129 atoms): 776 to 2,335 s each on 16 vCPUs (AMD EPYC, Intel Xeon).", "single points in PBEsol, RPBE, optB86b-vdW, in our DFT code, 2 runs (128 to 129 atoms): 121 to 541 s each on 8 vCPUs (AMD EPYC).", "relaxations of a reference crystal or molecule in each functional, in our DFT code, 8 runs (2 atoms): 6 to 15 s each on 8 vCPUs (AMD EPYC).", "a search for forms and paths with the learned potential PET-OMat-S 1.0, which only proposes structures (129 atoms): 538 s on 8 vCPUs (AMD EPYC).", "a stretch of the search for the lowest path, which is many r²SCAN relaxations and elastic bands, in our DFT code (129 atoms): 2,826 s on 16 vCPUs (AMD EPYC).", "single points in HSE06, in our DFT code (129 atoms): 53 s on one H200."]}